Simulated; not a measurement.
{"formula": "Zr3AlGe5", "space_group": "Amm2", "property": "plasma frequency and Fermi velocity", "method": {"name": "r²SCAN", "program": "The DFT code and BoltzTraP2 26.3.1", "known_error": "In our tests on 28 metals, its plasma frequencies missed the measured ones by 13% in the median and were mostly too high, most of all in the magnets Fe and FeSn, at 1.7 and 2.6 times the measured."}, "notes": ["BoltzTraP2 interpolated the bands from 2074 irreducible k-points. The sums over the Fermi surface are at 300 K, without spin–orbit coupling. The plasma frequency is Drude's, unscreened. All electrons are taken to have one mean free path λ, which isn't calculated. Correlations that make electrons heavier are left out."], "values": {"plasma_frequency_eV": 2.92, "rms_fermi_velocity_1e5_m_per_s": 5.03, "resistivity_times_mean_free_path_1e-16_ohm_m2": 31.9, "lowest_plasma_frequency_eV": 1.65, "highest_plasma_frequency_eV": 3.86, "resistivity_times_mean_free_path_along_best_axis_1e-16_ohm_m2": 19.6, "resistivity_times_mean_free_path_along_worst_axis_1e-16_ohm_m2": 80.6}, "structure": {"cell": {"a": 3.782, "b": 3.82, "c": 45.26}, "sites": [["Zr", "2a", 0, 0, 0], ["Zr", "2a", 0, 0, 0.3324], ["Zr", "2a", 0, 0, 0.6658], ["Zr", "2b", 0.5, 0, 0.2652], ["Zr", "2b", 0.5, 0, 0.5965], ["Zr", "2b", 0.5, 0, 0.9314], ["Al", "2a", 0, 0, 0.2157], ["Al", "2a", 0, 0, 0.8817], ["Ge", "2a", 0, 0, 0.1137], ["Ge", "2a", 0, 0, 0.4431], ["Ge", "2a", 0, 0, 0.5482], ["Ge", "2a", 0, 0, 0.7783], ["Ge", "2b", 0.5, 0, 0.0482], ["Ge", "2b", 0.5, 0, 0.154], ["Ge", "2b", 0.5, 0, 0.3816], ["Ge", "2b", 0.5, 0, 0.4835], ["Ge", "2b", 0.5, 0, 0.7157], ["Ge", "2b", 0.5, 0, 0.8195]], "relaxed_in": "r²SCAN", "starting_structure": "a guess, made by putting other elements into another crystal's structure, and relaxing or resizing it with learned potentials"}, "ground_state": {"method": "r²SCAN", "program": "dft", "energy_above_hull_meV_per_atom": 0, "magnetic_order": "none"}, "notes_on_the_results": {"notes": ["The plasma frequency is 3.86 eV along b, 2.84 along a and 1.65 along c, with a root mean square of 2.92. On their own k-mesh, these sums have 0.23 states per eV and atom at the Fermi level.", "The resistivity times λ is 19.6 × 10⁻¹⁶ Ω m² along b, 32.7 along a and 80.6 along c, with a harmonic mean of 31.9."]}, "run_times": {"this_property": ["r²SCAN single point with band energies, 10 runs (18 atoms, 132 k-points): from 21 s (bands at 60 k-points) to 2.7 min (bands at 1,037 k-points) on 16 vCPUs, summing to 16 min.", "BoltzTraP2, band interpolation and Boltzmann transport, 5 runs (18 atoms, 7 bands): from 4 s (342 irreducible k-points) to 28 s (2,074 irreducible k-points) on 4 vCPUs (AMD EPYC), summing to 53 s.", "Together these used 4.2 vCPU-hours."]}}